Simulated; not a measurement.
{"material": "amorphous Sb₂₂S₅₃.₈Se₂₄.₂", "family": "chalcogenide glasses", "design": {"Ge": 0, "As": 0, "Sb": 22, "Si": 0, "Ga": 0, "chalcogens": {"S": 69, "Se": 31}}, "nominal_atomic_percent": {"Sb": 22, "S": 53.82, "Se": 24.18}, "method": "One small cell of this glass. Two learned potentials were used, both NEPs fitted to r²SCAN-D3. The second is the first, fitted further with 1,739 structures of Sb with S, Se or Te. The second quenched this cell from the melt, at the density of its own larger glasses. The first's quench, which is also among the runs, only gave the glass's own record its density. r²SCAN-D3 in the DFT code relaxed the atoms without spin, with the volume held, and HSE06 was run on the result. A gap lies between a cell's highest filled and lowest empty levels at Γ. The gap without tail states leaves about four orbitals per hundred atoms out of each band. The formation energy is from the elements' crystals, with no correction. The quench is many orders of magnitude faster than any real melt's, and the glass has no hydrogen or pores, so a deposited film may be denser or lighter. This composition may crystallise or unmix when it is really melted. The potentials' structures are approximate, which can leave the gaps a little too narrow, and the second's haven't been compared with measurements. No glass with Sb and without Ge was compared with measurements.", "check_against_measurements": "None of these values has been checked against measurements.", "atoms_in_the_cell": {"S": 43, "Sb": 18, "Se": 19}, "shows_crystalline_order": false, "formation_energy_ev_per_atom": -0.063, "r2scan_gap_ev": null, "r2scan_gap_without_tail_states_ev": 1.864, "hse06_gap_ev": null, "hse06_gap_without_tail_states_ev": 2.465, "relaxation": {"converged": true, "largest_force_left_ev_per_angstrom": 0.054}, "structure_from_the_learned_potential": {"cubic_cell_side_angstrom": 13.204, "positions_angstrom": {"S": [[5.208, 2.978, 8.182], [6.333, 7.715, 9.029], [6.367, 5.494, 5.717], [6.38, 0.015, 2.163], [4.292, 12.77, 12.346], [10.086, 11.303, 9.939], [1.172, 1.751, 8.161], [11.189, 9.833, 6.906], [3.037, 6.84, 5.538], [7.489, 11.83, 1.102], [0.98, 11.304, 8.133], [11.717, 12.791, 5.325], [9.188, 7.481, 2.06], [4.737, 12.236, 2.873], [8.441, 12.417, 7.272], [10.915, 6.388, 8.119], [11.561, 2.944, 9.676], [9.046, 6.778, 7.415], [3.085, 6.228, 9.375], [0.343, 7.158, 11.752], [6.826, 4.1, 11.409], [7.06, 6.606, 4.162], [11.922, 10.596, 12.76], [3.677, 8.68, 4.878], [4.866, 9.532, 6.282], [8.473, 9.396, 12.237], [0.795, 4.76, 3.349], [4.15, 2.436, 9.842], [10.502, 12.377, 2.278], [11.001, 8.026, 1.351], [5.912, 8.07, 0.957], [2.679, 1.953, 2.281], [1.353, 10.937, 4.546], [0.25, 9.922, 9.46], [12.993, 2.826, 0.291], [8.036, 2.759, 10.486], [2.792, 4.714, 12.796], [1.659, 11.997, 1.156], [7.218, 3.626, 5.627], [0.617, 4.884, 7.215], [8.867, 11.124, 2.449], [3.757, 9.589, 10.45], [10.457, 0.405, 3.933]], "Sb": [[0.85, 11.113, 11.644], [0.27, 10.306, 2.413], [7.994, 7.156, 13.07], [2.932, 0.318, 9.148], [12.598, 2.799, 2.757], [3.911, 10.984, 0.862], [12.027, 5.769, 0.83], [2.217, 2.323, 13.061], [10.169, 2.939, 11.784], [4.715, 7.331, 10.85], [5.309, 6.189, 2.394], [10.686, 9.223, 11.136], [1.435, 5.074, 10.773], [3.727, 2.451, 6.277], [8.987, 10.148, 8.099], [12.598, 0.077, 8.542], [0.884, 7.317, 6.788], [11.519, 4.705, 6.383]], "Se": [[2.856, 3.959, 3.143], [10.495, 5.517, 11.882], [3.895, 13.136, 6.775], [7.066, 4.354, 1.65], [7.181, 12.189, 5.489], [5.801, 2.324, 4.601], [6.033, 3.031, 0.015], [5.302, 10.835, 9.457], [6.859, 9.845, 5.223], [10.531, 4.319, 2.443], [0.635, 13.014, 4.62], [10.321, 2.824, 7.87], [1.784, 8.172, 1.928], [10.702, 8.928, 4.98], [7.755, 6.02, 9.134], [12.531, 7.388, 4.612], [13.109, 0.283, 11.092], [6.123, 12.12, 11.267], [2.002, 8.269, 12.759]]}}, "structure_relaxed_by_dft": {"cubic_cell_side_angstrom": 13.204, "positions_angstrom": {"S": [[5.379, 1.972, 9.196], [6.091, 7.261, 8.55], [6.594, 5.66, 5.59], [6.246, 13.136, 2.175], [4.385, 12.839, 12.244], [9.81, 11.288, 9.948], [0.559, 1.449, 7.408], [10.341, 10.446, 6.275], [3.168, 6.796, 5.735], [7.507, 11.931, 1.077], [0.164, 11.215, 7.728], [11.936, 12.83, 4.909], [9.258, 7.373, 2.197], [4.662, 11.999, 2.811], [7.836, 12.424, 7.562], [10.93, 6.917, 8.314], [11.572, 2.788, 9.631], [9.079, 6.837, 7.41], [3.247, 5.785, 9.567], [0.516, 7.155, 11.632], [6.927, 3.983, 11.618], [6.567, 6.838, 3.908], [12.017, 10.412, 12.626], [3.466, 8.681, 4.933], [4.597, 9.79, 6.187], [8.414, 9.321, 12.312], [1.131, 4.907, 3.499], [3.361, 2.222, 9.531], [10.577, 12.598, 1.874], [11.07, 7.838, 1.37], [5.855, 8.168, 1.002], [3.162, 2.101, 2.695], [1.575, 11.076, 4.291], [13.009, 9.845, 9.209], [0.039, 2.46, 0.754], [8.182, 2.693, 10.696], [2.817, 4.799, 13.156], [1.491, 12.013, 0.841], [7.906, 4.107, 5.402], [0.657, 4.997, 7.664], [9.094, 11.2, 2.168], [3.719, 9.279, 9.973], [10.679, 0.543, 3.576]], "Sb": [[0.779, 11.002, 11.253], [0.261, 10.4, 2.294], [7.914, 7.12, 0.094], [2.439, 0.188, 8.332], [12.949, 2.885, 3.18], [3.76, 11.074, 0.638], [12.189, 5.659, 0.924], [2.48, 2.369, 0.321], [10.389, 2.85, 11.833], [4.932, 7.204, 10.68], [4.826, 6.268, 2.188], [10.524, 9.204, 11.071], [1.526, 4.909, 11.054], [4.769, 2.83, 6.957], [8.627, 10.148, 8.101], [12.031, 0.062, 8.456], [1.258, 7.36, 7.254], [11.614, 5.203, 6.682]], "Se": [[3.149, 3.989, 3.846], [10.506, 5.397, 12.102], [3.846, 0.562, 6.17], [6.651, 4.395, 1.858], [7.214, 12.086, 5.438], [6.65, 2.263, 5.211], [6.05, 2.896, 0.166], [5.18, 10.809, 9.35], [6.746, 9.836, 5.383], [10.885, 4.363, 2.775], [0.852, 13.146, 4.203], [10.24, 3.333, 7.941], [1.633, 8.15, 1.82], [10.696, 8.625, 5.132], [7.698, 5.721, 8.802], [12.973, 7.88, 5.059], [0.034, 0.219, 10.771], [6.06, 11.698, 11.327], [2.113, 8.242, 12.714]]}}, "notes_on_the_results": {"why_null": "Values of r2scan_gap_ev and hse06_gap_ev that aren't known to be sound are left out."}, "run_times": ["the first learned potential's quench at 0.5 K/ps in LAMMPS, 4 melts to a run, 4 runs (399 to 401 atoms): 4,946 to 6,105 s each on 4 vCPUs (AMD EPYC, Intel Xeon).", "the second learned potential's quench at 0.5 K/ps in LAMMPS, 16 melts to a run: 7,625 s on 16 vCPUs (AMD EPYC).", "the second learned potential's quench of small cells in LAMMPS, 6 cells to a run: 125 s on 8 vCPUs (AMD EPYC).", "r²SCAN-D3 relaxation of the atoms in the DFT code, 6 cells to a run: 301 s on 16 vCPUs (AMD EPYC).", "HSE06 single point, 6 cells to a run: 130 s on 16 vCPUs (AMD EPYC).", "r²SCAN-D3 single point, 6 cells to a run: 70 s on 16 vCPUs (Intel Xeon)."]}